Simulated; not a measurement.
{"series": "Adsorption of the methylsilanes on GaN(0001), with NH₂ on three in four of the top Ga atoms and NH₃ on the rest", "what_changes": "the number of methyl groups", "about": "These values are gathered from the members' own records, and the series may have further members that aren't given here. A pair of members is compared in the methods that have both. The methods disagree on it if two put it in opposite orders, each by more than any stated margin, and it's otherwise too close to tell if one is within that margin. Signs are counted likewise. A percentage is null where the mean size is within the margin. Agreement between methods doesn't show that they're right.", "quantities": [{"quantity": "adsorption energy, in eV", "methods_and_checks": ["Plane-wave PAW DFT, with one adsorbate in a periodic slab's cell. A learned potential proposed the poses, r²SCAN+rVV10 relaxed the best, and the other functionals took its lowest structure, which they relaxed again on metals and left as it was elsewhere, so another form may be lower in them. Each value is for the lowest structure found in which the adsorbate stays whole, counted from the clean slab and the free adsorbate, and is negative for binding. A member that reacted in every start, or in effect in its lowest structure, is missing. Reactions weren't searched for and no barrier was calculated, so a member with no remark on a lower product may be only metastable too. Members can also differ in their cell, as each one's coverage shows, and unlike surfaces in their slab's thickness and in how fully they're ended."], "members": [{"member": "SiH4", "note": "1.0 per nm²; no bond to the surface; its class is unchecked against measurements", "r²SCAN+rVV10": -0.23, "rev-vdW-DF2": -0.19, "RPBE-D3": -0.21, "HSE06-D3": -0.26, "ωB97M-V": -0.25}, {"member": "SiHMe3", "note": "1.0 per nm²; no bond to the surface; its class is unchecked against measurements", "r²SCAN+rVV10": -0.37, "rev-vdW-DF2": -0.32, "RPBE-D3": -0.37, "HSE06-D3": -0.41, "ωB97M-V": -0.4}, {"member": "SiMe4", "note": "1.0 per nm²; no bond to the surface; its class is unchecked against measurements", "r²SCAN+rVV10": -0.35, "rev-vdW-DF2": -0.31, "RPBE-D3": -0.37, "HSE06-D3": -0.4, "ωB97M-V": -0.38}], "agreement": {"margin": 0.05, "all methods": {"on_each_member's_sign": {"agree": 3, "disagree": 0}, "on_each_pair's_order": {"agree": 2, "disagree": 0, "too_close_to_tell": 1}}, "rev-vdW-DF2 against r²SCAN+rVV10": {"on_each_member's_sign": {"agree": 3, "disagree": 0}, "on_each_pair's_order": {"agree": 2, "disagree": 0, "too_close_to_tell": 1}, "mean_difference": 0.0433, "mean_absolute_difference_as_percent_of_the_mean_size": 13.7, "mean_absolute_difference_in_changes_between_members_as_percent_of_their_mean_size": 7.1}, "RPBE-D3 against r²SCAN+rVV10": {"on_each_member's_sign": {"agree": 3, "disagree": 0}, "on_each_pair's_order": {"agree": 2, "disagree": 0, "too_close_to_tell": 1}, "mean_difference": 0.0, "mean_absolute_difference_as_percent_of_the_mean_size": 4.2, "mean_absolute_difference_in_changes_between_members_as_percent_of_their_mean_size": 28.6}, "HSE06-D3 against r²SCAN+rVV10": {"on_each_member's_sign": {"agree": 3, "disagree": 0}, "on_each_pair's_order": {"agree": 2, "disagree": 0, "too_close_to_tell": 1}, "mean_difference": -0.04, "mean_absolute_difference_as_percent_of_the_mean_size": 12.6, "mean_absolute_difference_in_changes_between_members_as_percent_of_their_mean_size": 14.3}, "ωB97M-V against r²SCAN+rVV10": {"on_each_member's_sign": {"agree": 3, "disagree": 0}, "on_each_pair's_order": {"agree": 2, "disagree": 0, "too_close_to_tell": 1}, "mean_difference": -0.0267, "mean_absolute_difference_as_percent_of_the_mean_size": 8.4, "mean_absolute_difference_in_changes_between_members_as_percent_of_their_mean_size": 7.1}}}]}